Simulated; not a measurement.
{"subject": "Segregation of F to the Σ13 (510)[001] symmetric tilt boundary of Mo (bcc)", "series": ["Guests at the Σ13 (510)[001] symmetric tilt boundary of Mo (bcc), in which the guest changes", "F at the grain boundaries of Mo (bcc), in which the boundary changes", "F at the Σ13 (510)[001] symmetric tilt boundary of bcc metals, in which the host changes"], "method": "Plane-wave PAW r²SCAN, at a cutoff of 570 eV, with no spin–orbit coupling, zero-point energy or entropy. The periodic cell has 126 sites and one guest for every 0.76 nm² of the boundary, 9.3 Å from its images. Its size is fixed, and its second boundary, whose atoms are held, is 13.2 Å away. The learned potential PET-MAD proposed forms at the boundary from 62 starts. r²SCAN relaxed 11 of those forms, mostly the likeliest to be lowest. The perfect crystal, in a cell of 128 sites, was searched likewise. The starts had the guest both on sites and in holes, and an atom that it replaces goes to the perfect crystal. A guest beside a vacancy wasn't tried, and a large one may lie lower there. Relaxations ran to 0.015 eV/Å, looser than the program's default, on 6 k-points with a Gaussian smearing of 0.25 eV. Each energy is a single point on 30 k-points, at a smearing of 0.15 eV, with a search for lower electronic states, extrapolated to no smearing. In those the program solves a few k-points and interpolates to the rest, which isn't its default, and the search's trials take a coarser mesh. The other cells' meshes are about as dense. The other methods are such single points on r²SCAN's lowest structures, scaled to their own volume of Mo: PBEsol (510 eV, lengths × 0.9932) and RPBE (510 eV, lengths × 1.008). Neighbours are an element's atoms up to 1.25 times as far as its nearest. A segregation energy is a form's energy less that of the guest's lowest form in the perfect crystal, so a negative one means that the boundary binds it. Whether the guest would dissolve or precipitate isn't tested.", "known_errors": "In our tests on 14 cases in metals, twice the area moved the lowest segregation energy by 0.04 eV on average (6% of the mean size, and at most 0.20 eV), and the change in the work of separation by 0.05 eV on average (5% of the mean size, and at most 0.39 eV). Harder searches on other potentials found a form over 0.05 eV lower, in the bulk or at the boundary, in none of 40 random cases, and on the faces in 1 of 40.", "lab_check": "This sort missed its lab check, of segregation energies in metals. Differences between guests' enthalpies in one metal were off by 0.43 eV, or 139% of their measured size. The median of three of our higher-energy boundaries stood for a polycrystal. Ours is the lowest site's energy at 0 K, while a measurement is made hot, and averages over many sites.", "clean_boundary": {"method": "r²SCAN", "crystal": "bcc", "sigma": 13, "disorientation_deg": 22.62, "energy_J_m2": 1.951, "excess_volume_A": 0.21, "work_of_separation_J_m2": 4.9, "roomiest_hole_radius_A": 2.31, "roomiest_hole_radius_in_the_bulk_A": 1.76, "repeat_in_coincidence_cells": 1, "found_by": "A search of 3,068 trials on interatomic potentials, ranked by the learned PET-MAD, varied the grains' slide, the boundary's number of atoms and its repeat, at the crystal's composition. r²SCAN relaxed the lowest candidates, and this is the lowest of those that ended soundly, or the simplest that ties with it."}, "in_the_perfect_crystal": [{"form": "in place of Mo", "r²SCAN": {"site_without_the_guest": {"neighbours": "14 Mo at a mean 2.91 Å", "Voronoi_volume_A3": 15.6}, "guest_off_that_site_A": 1.08, "guest_to_neighbours_A": {"Mo": [2.16, 2.32, 2.32, 2.33, 2.33]}, "guest_Voronoi_volume_A3": 14.8, "largest_move_of_the_host_A": 0.09, "guest_Bader_charge_e": -0.79}}, {"form": "interstitial", "r²SCAN": {"nearest_site_of_the_clean_cell_A": 1.76, "guest_to_neighbours_A": {"Mo": [2.03, 2.03, 2.03, 2.03]}, "guest_Voronoi_volume_A3": 11.0, "largest_move_of_the_host_A": 0.28, "guest_Bader_charge_e": -0.82, "above_the_lowest_eV": 0.34}}], "at_the_boundary": [{"form": "interstitial, 0.7 Å from the plane", "such_places_per_nm2": 7.9, "r²SCAN": {"nearest_site_of_the_clean_cell_A": 1.71, "guest_to_neighbours_A": {"Mo": [2.11, 2.21, 2.21, 2.24]}, "guest_Voronoi_volume_A3": 14.6, "largest_move_of_the_host_A": 0.53, "guest_Bader_charge_e": -0.82, "segregation_energy_eV": -2.95}}, {"form": "in place of Mo, 0.8 Å from the plane", "such_places_per_nm2": 7.9, "r²SCAN": {"site_without_the_guest": {"neighbours": "10 Mo at a mean 2.78 Å", "Voronoi_volume_A3": 16.1}, "guest_off_that_site_A": 1.31, "guest_to_neighbours_A": {"Mo": [2.19, 2.22, 2.23, 2.23]}, "guest_Voronoi_volume_A3": 16.2, "largest_move_of_the_host_A": 0.22, "guest_Bader_charge_e": -0.8, "segregation_energy_eV": -2.91}}, {"form": "interstitial, on the plane", "such_places_per_nm2": 3.95, "r²SCAN": {"nearest_site_of_the_clean_cell_A": 1.87, "guest_to_neighbours_A": {"Mo": [2.16, 2.16, 2.3, 2.3]}, "guest_Voronoi_volume_A3": 13.3, "largest_move_of_the_host_A": 0.32, "guest_Bader_charge_e": -0.83, "segregation_energy_eV": -2.76}}, {"form": "interstitial, 0.9 Å from the plane", "such_places_per_nm2": 7.9, "r²SCAN": {"nearest_site_of_the_clean_cell_A": 1.6, "guest_to_neighbours_A": {"Mo": [2.07, 2.08, 2.19, 2.19]}, "guest_Voronoi_volume_A3": 14.2, "largest_move_of_the_host_A": 0.56, "guest_Bader_charge_e": -0.81, "segregation_energy_eV": -2.71}}, {"form": "interstitial, on the plane", "such_places_per_nm2": 3.95, "r²SCAN": {"nearest_site_of_the_clean_cell_A": 1.98, "guest_to_neighbours_A": {"Mo": [2.13, 2.18, 2.18, 2.18, 2.18]}, "guest_Voronoi_volume_A3": 11.7, "largest_move_of_the_host_A": 0.16, "guest_Bader_charge_e": -0.82, "segregation_energy_eV": -1.57}}], "lowest_form": {"segregation_energy_eV": {"r²SCAN": -2.95, "PBEsol": -2.81, "RPBE": -2.7}, "agreement": "The methods agree on the sign. In r²SCAN, PBEsol and RPBE the boundary binds the guest. They span 0.25 eV, or 8% of the largest."}, "cohesion": {"method": "The cell is parted at the weakest cut that was found for the clean boundary (others may be as weak) by 13 Å of vacuum, with a dipole correction, and relaxed. The change in the work of separation is the guest's energy on the faces less that in its lowest form at the boundary (Rice and Wang's measure), so a positive one strengthens it and a negative one embrittles it. This is ideal brittle parting, with no plasticity, and it matters only as far as the guest gathers there. r²SCAN relaxed 4 of the potential's forms on the faces.", "lab_check": "This sort passed its lab check, of the sign of a guest's effect on cohesion in metals. Most of those measurements are loose, and the size of the change is unchecked.", "with_the_guest_in_its_lowest_form_on_or_just_under_either_face": {"form": "added, 1.6 Å beyond the outermost plane of a face", "r²SCAN": {"guest_to_neighbours_A": {"Mo": [2.14, 2.14]}, "largest_move_of_the_host_A": 0.1, "guest_Bader_charge_e": -0.75, "change_in_work_function_eV": 0.29, "segregation_energy_eV": -5.76}, "change_in_work_of_separation_eV_per_guest": {"r²SCAN": -2.81, "PBEsol": -2.88, "RPBE": -2.94}, "at_this_coverage": {"r²SCAN": {"J_m2": -0.59, "percent_of_the_clean_work": -12.1}}, "agreement": "The methods agree on the sign. In r²SCAN, PBEsol and RPBE it lowers the work of separation of the boundary. They span 0.13 eV, or 4% of the largest."}, "with_the_guest_left_where_that_cut_finds_it": {"form": "added, 1.0 Å beyond the outermost plane of a face", "r²SCAN": {"guest_to_neighbours_A": {"Mo": [2.13, 2.13]}, "largest_move_of_the_host_A": 0.14, "guest_Bader_charge_e": -0.75, "change_in_work_function_eV": 0.21, "segregation_energy_eV": -5.65}, "change_in_work_of_separation_eV_per_guest": {"r²SCAN": -2.7, "PBEsol": -2.78, "RPBE": -2.83}, "at_this_coverage": {"r²SCAN": {"J_m2": -0.57, "percent_of_the_clean_work": -11.6}}, "agreement": "The methods agree on the sign. In r²SCAN, PBEsol and RPBE it lowers the work of this parting, which isn't the easiest. They span 0.13 eV, or 5% of the largest."}}, "structure": {"about": "The lowest form at the boundary, relaxed in r²SCAN, in Å, from the guest outwards. The boundary is normal to z.", "cell": [[4.726, 8.033, 0.0], [-4.726, 8.033, 0.0], [0.0, 0.0, 26.383]], "atoms": "F 0.00 0.00 0.00; Mo -0.02 1.12 -1.79; Mo -1.98 -0.04 0.97; Mo 1.99 -0.03 0.98; Mo -0.01 -1.98 -1.04; Mo 0.00 -1.96 2.38; Mo 0.01 1.08 3.00; Mo 1.59 2.90 -0.62; Mo -1.63 2.90 -0.62; Mo 1.58 -0.76 -2.90; Mo -1.60 -0.76 -2.90; Mo 1.56 -3.25 0.66; Mo -1.57 -3.25 0.66; Mo 3.13 1.04 -1.63; Mo -3.17 1.04 -1.63; Mo 3.15 -1.94 -0.99; Mo -1.54 2.92 1.94; Mo -3.16 -1.94 -0.99; Mo 1.57 2.92 1.94; Mo -3.17 -1.94 2.32; Mo 3.17 -1.94 2.32; Mo -3.16 1.06 2.97; Mo 3.18 1.06 2.97; Mo 1.56 2.33 -3.55; Mo -1.57 -0.74 4.18; Mo 1.58 -0.74 4.18; Mo -1.58 2.33 -3.55; Mo 1.55 -3.82 -2.33; Mo -1.58 -3.82 -2.33; Mo -0.01 0.49 -4.76; Mo 0.00 4.76 0.66; Mo -0.02 4.23 -2.33; Mo -0.01 -2.59 -4.13; Mo -0.02 -5.17 -0.60; Mo 0.01 -5.13 1.92; Mo -1.56 -3.83 3.66; Mo 1.57 -3.83 3.66; Mo 0.00 4.22 3.67; Mo -1.56 2.34 4.88; Mo 1.57 2.34 4.88; Mo 3.14 0.49 -4.73; Mo -3.17 0.49 -4.73; Mo 3.14 -2.60 -4.12; Mo -3.17 -2.60 -4.12; Mo 0.00 -2.58 5.45; Mo 0.00 0.49 6.05; Mo 1.57 -1.37 -5.98; Mo -1.58 -1.37 -5.98; Mo -0.01 3.59 -5.36; Mo -0.01 -5.70 -3.54; Mo -3.14 -2.59 5.45; Mo 3.15 -2.59 5.45; Mo -3.15 0.49 6.06; Mo 3.15 0.49 6.06; Mo 1.57 1.72 -6.57; Mo -1.59 1.73 -6.57; Mo 1.56 -4.44 -5.35; Mo -1.58 -4.45 -5.35; Mo 0.00 -5.70 4.88; Mo -1.57 -1.36 7.30; Mo 0.00 3.59 6.69; Mo 1.58 -1.36 7.30; Mo -0.01 7.29 -2.84; Mo -0.01 -0.15 -7.82; Mo -0.01 -3.22 -7.23; Mo 0.00 8.02 0.68; Mo -1.57 -4.44 6.68; Mo 1.58 -4.44 6.68; Mo -1.57 1.72 7.90; Mo 1.58 1.72 7.90; Mo 0.00 7.29 4.19; Mo 3.14 -0.14 -7.82; Mo -3.16 -0.14 -7.82; Mo 1.57 4.82 -7.23; Mo -1.58 4.82 -7.23; Mo -0.01 2.98 -8.38; Mo -0.01 6.67 -5.97; Mo -0.01 -6.31 -6.57; Mo 0.00 -3.22 8.55; Mo 0.00 -0.14 9.14; Mo 1.57 -1.99 -9.10; Mo -1.58 -1.99 -9.10; Mo -3.15 -0.14 9.14; Mo 3.15 -0.14 9.14; Mo 1.57 1.09 -9.57; Mo -1.58 1.09 -9.57; Mo 0.00 6.67 7.30; Mo 1.57 -5.05 -8.38; Mo -1.58 -5.05 -8.38; Mo -1.57 4.82 8.56; Mo 1.58 4.82 8.56; Mo 0.00 -6.31 7.90; Mo 0.00 2.98 9.70; Mo 1.57 -1.99 10.42; Mo -1.58 -1.99 10.42; Mo -0.01 6.04 -9.10; Mo -0.01 -0.79 -10.92; Mo -0.01 -3.77 -10.36; Mo 1.58 -5.05 9.70; Mo -1.58 -5.05 9.70; Mo 1.57 1.09 10.89; Mo -1.58 1.09 10.89; Mo 1.57 4.27 -10.36; Mo -1.58 4.27 -10.36; Mo 3.15 -0.79 -10.92; Mo -3.16 -0.79 -10.92; Mo -0.01 2.41 -11.26; Mo -0.01 -6.94 -9.57; Mo 3.15 2.41 -11.26; Mo -3.16 2.41 -11.26; Mo 0.00 6.04 10.42; Mo 0.00 -3.77 11.68; Mo -0.01 -0.79 12.25; Mo 1.57 4.26 11.68; Mo -1.58 4.26 11.68; Mo 1.57 0.57 -12.53; Mo -1.58 0.57 -12.53; Mo 3.15 -0.79 12.25; Mo -3.16 -0.79 12.25; Mo -0.01 2.41 12.58; Mo 1.57 -2.58 -12.53; Mo -1.58 -2.58 -12.53; Mo 0.00 -6.94 10.89; Mo 3.15 2.41 12.58; Mo -3.16 2.41 12.58; Mo -0.01 5.46 -12.53; Mo -0.01 -7.46 -12.53"}, "run_times": ["relaxations with the learned potential PET-MAD, which propose the guest's sites, 3 runs (126 to 128 atoms): 80 to 222 s each on 16 vCPUs (AMD EPYC).", "r²SCAN relaxation, 3 runs (128 to 129 atoms): 215 to 326 s each on 8 vCPUs (AMD EPYC).", "r²SCAN relaxation, in which at least one calculation stopped for want of memory: 594 s on 8 vCPUs (AMD EPYC).", "r²SCAN relaxation, 18 runs (126 to 129 atoms): 211 to 1,058 s each on 16 vCPUs (AMD EPYC, Intel Xeon).", "r²SCAN single point, with a search for lower electronic states, in the DFT code, 3 runs (128 to 129 atoms): 343 to 412 s each on 16 vCPUs (AMD EPYC).", "PBEsol stresses of the perfect crystal, for its lattice, in the DFT code (1 atoms): 5 s on 16 vCPUs (AMD EPYC).", "PBEsol single point, with a search for lower electronic states, in the DFT code, 7 runs (126 to 128 atoms): 26 to 36 s each on one H200.", "RPBE stresses of the perfect crystal, for its lattice, in the DFT code (1 atoms): 4 s on 16 vCPUs (AMD EPYC).", "RPBE single point, with a search for lower electronic states, in the DFT code, 7 runs (126 to 128 atoms): 18 to 40 s each on one H200.", "r²SCAN single point, with a search for lower electronic states, in the DFT code, 9 runs (126 to 127 atoms): 49 to 87 s each on one H200.", "r²SCAN relaxation, 7 runs (126 to 127 atoms): 15 to 27 s each on one H200."]}